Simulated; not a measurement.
{"reaction": "Nb((CH3)3CN)(N(CH3)2)3 + SiH(CH3)3 → NbH((CH3)3CN)(N(CH3)2)2 + Si(CH3)3(N(CH3)2)", "what": "Exchange of ligands in the gas: N(CH3)2 on Nb changes places with H on the Si of SiH(CH3)3.", "abbreviations": {"(CH3)3CN": "tert-butylimido, bound by N"}, "about": "One reaction of two uncharged molecules in the gas. The first is a precursor for atomic layer or chemical vapour deposition, a fragment of one or the product of its earlier exchanges, and the other a co-reactant, etchant, by-product or radical that it may meet. Such reactions run where doses overlap, and are only analogues of those on a surface. The reaction was listed by rule, so the same pair may react faster in another way, and its molecules may never have been made. Each is taken as a monomer, though some, such as BH3 and many of Al's, dimerise. Formulas show which atoms are joined, and no multiple bonds.", "method": {"program": "PySCF 2.15.1, in Gaussian basis sets with density fitting. Elements beyond Kr have scalar-relativistic core potentials, and lighter ones no relativity.", "search": "The learned potential OrbMol-v2 searched each molecule's shapes, conformers and spins. It sought the path from random guesses with the bonds half made, and by drawing the free molecules together, and followed each saddle down on both sides. Isomers of one complex are taken to interconvert freely.", "structures": "The lowest few forms of each molecule and the lowest path's saddles were relaxed in ωB97X-D3(BJ), in def2-TZVP with def2-SVP on C and H. So were that path's intermediates, and the reactants' complex and the deepest one where the potential binds them by over 34 kJ/mol, in one whole spin. That functional also gave the harmonic vibrations (by finite differences), the dipoles, the Mayer bond orders and the Hirshfeld charges, whose free atoms are spherical, spin-restricted Hartree–Fock ones.", "energies": "Single points on those structures in def2-TZVPD, with no counterpoise correction. ωB97M-V is the main method, and each molecule has the spin that is lowest in it. Open shells are unrestricted, and so is a singlet saddle, pair's complex or molecule with a partly filled d shell, where ωB97X-D3(BJ) finds that lower. Those states were tested for stability only in that functional, from which the others start. The d⁰ molecules of Cr, Ru and Os were tested too, unless a doubt says otherwise, but are taken as open shells only where all four functionals prefer that by 8 kJ/mol or more, since exact exchange favours it. Other singlet molecules are restricted and untested. r²SCAN has no exact exchange, and usually puts barriers too low. Spin–orbit coupling is left out, but for the levels of free O, OH and halogen atoms, which are from separate first-order PBE0 runs in our DFT code.", "thermal_terms": "Ideal gases at 1 bar, of rigid rotors with unscaled harmonic vibrations, each in one conformer. The entropy of modes under about 100 cm⁻¹ is damped by Grimme's formula. All the methods share these terms."}, "known_errors": ["Against measurements on small molecules, ωB97M-V missed three of our five marks. Its reaction enthalpies are off by 7 kJ/mol on average (8%) in 27 cases with no transition metal, which passed, and by 20 (24%) in 14 with one, which missed. Its 16 rates of abstraction are off threefold on average, which passed. Its 12 other rates are off twentyfold, and their changes between like cases by 106%, which missed. The worst are its only two of transition metals: Ti(NMe2)4 with NH3 is ten million times too slow, for no known reason, and Fe(CO)4 with H2, which changes spin, 20,000 times too fast. Its 20 activation energies are off by 7 kJ/mol (42%), which missed. In that order CCSD(T), which lacks that Ti case, is off by 6%, 16%, elevenfold, eightfold and 21%. Four more cases have no calculated rate. Nearly all the rates are of silanes and germanes, and none is of Mo, W, Ru, Rh or Ir, nor of an exchange between centres, a silylation, an addition to an oxo or a transfer of O.", "In 47 random cases with a rate, most of them small, a separate search from other random starts gave one over ten times higher in 1 (2%), by 300,000 times, and over ten times lower in 2.", "DFT refines only the potential's lowest saddle for a stage, unless that fails. "], "molecules": {"Nb((CH3)3CN)(N(CH3)2)3": {"spin": "singlet", "reacting_bonds": ["Nb–N 2.00 Å, order 0.85"], "charges_e": ["Nb +0.78"], "dipole_D": 0.88, "symmetry_number": 3}, "SiH(CH3)3": {"spin": "singlet", "reacting_bonds": ["Si–H 1.49 Å, order 0.94"], "charges_e": ["Si +0.36"], "dipole_D": 0.64, "symmetry_number": 3}, "NbH((CH3)3CN)(N(CH3)2)2": {"spin": "singlet", "reacting_bonds": ["Nb–H 1.81 Å, order 0.94"], "charges_e": ["Nb +0.69"], "dipole_D": 2.54, "symmetry_number": 1}, "Si(CH3)3(N(CH3)2)": {"spin": "singlet", "reacting_bonds": ["Si–N 1.74 Å, order 1.07"], "charges_e": ["Si +0.41"], "dipole_D": 0.31, "symmetry_number": 1}}, "reaction_enthalpy_at_298_K_kJ_mol": {"ωB97M-V": 26.0, "PW6B95-D3(BJ)": 36.3, "PBE0-D3(BJ)": 34.1, "r²SCAN-D4": 36.9, "range": "10.9 kJ/mol, 33% of their mean size", "signs": "agree"}, "of_which_zero_point_kJ_mol": -2.4, "reaction_entropy_at_298_K_J_mol_K": 33.8, "ωB97M-V_reaction_free_energy_at_1_bar_kJ_mol": {"100 °C": 13.4, "200 °C": 10.0, "300 °C": 6.6, "400 °C": 3.1}, "paths": [{"whole_spin": "singlet", "tries": 200, "path": "The lowest found, which DFT didn't confirm whole, so it has no rate. A lower one may exist.", "stages": [{"no_saddle_in_DFT": "The potential has one between the reactants' complex and the products' complex. DFT converged no saddle from it.", "electronic_energy_of_the_potentials_saddle_over_the_free_reactants_kJ_mol": {"ωB97M-V": 31.5, "PW6B95-D3(BJ)": 26.1, "PBE0-D3(BJ)": 31.3, "r²SCAN-D4": 36.9, "range": "10.8 kJ/mol, 34% of their mean size", "signs": "agree"}}], "lowest_complexes_found": [{"what": "the products' complex", "enthalpy_over_the_free_reactants_at_298_K_kJ_mol": {"ωB97M-V": -10.8, "PW6B95-D3(BJ)": -2.0, "PBE0-D3(BJ)": 2.2, "r²SCAN-D4": 8.0, "range": "18.8 kJ/mol, of values near zero", "signs": "differ"}, "entropy_at_298_K_J_mol_K": -199.5, "parting": ["Nb–N 2.40 Å, order 0.28", "Si–H 2.66 Å, order 0.05"], "forming": ["Nb–H 1.83 Å, order 0.89", "Si–N 1.81 Å, order 0.81"], "charge_on_the_first_reactants_atoms_e": 0.05}]}], "run_times": ["search over shapes, conformers and spins, with the learned potential OrbMol-v2, 2 runs (34 to 42 atoms): 148 to 233 s each on 16 vCPUs (AMD EPYC).", "ωB97X-D3(BJ) relaxations and vibrations, and single points in four functionals, in PySCF (42 atoms): 8,097 s on 32 vCPUs (AMD EPYC).", "search over shapes, conformers and spins, with the learned potential OrbMol-v2, 2 runs (14 to 22 atoms): 17 to 74 s each on 4 vCPUs (AMD EPYC, Intel Xeon).", "ωB97X-D3(BJ) relaxations and vibrations, and single points in four functionals, in PySCF (14 atoms): 213 s on 4 vCPUs (AMD EPYC).", "ωB97X-D3(BJ) relaxations and vibrations, and single points in four functionals, in PySCF (34 atoms): 4,966 s on 16 vCPUs (AMD EPYC).", "ωB97X-D3(BJ) relaxations and vibrations, and single points in four functionals, in PySCF (22 atoms): 660 s on 8 vCPUs (AMD EPYC).", "search for a reaction's path, with the learned potential OrbMol-v2 (56 atoms): 8,753 s on 16 vCPUs (AMD EPYC).", "ωB97X-D3(BJ) saddle search and vibrations, and single points in four functionals, in PySCF (56 atoms): 40,075 s on 32 vCPUs (AMD EPYC).", "ωB97X-D3(BJ) relaxation of a complex, its vibrations, and single points in four functionals, in PySCF (56 atoms): 41,965 s on 32 vCPUs (Intel Xeon).", "search for a reaction's path, with the learned potential OrbMol-v2 (56 atoms): 4,093 s on 32 vCPUs (AMD EPYC)."]}